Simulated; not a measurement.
{"property": "nucleation of a metal on a surface: a small cluster, flat against heaped", "metal": "In", "atoms": 3, "substrate": "bare tetragonal W₂N(001), of the β-Mo₂N type", "series": ["In clusters on bare tetragonal W₂N(001), of the β-Mo₂N type, by the number of atoms", "Clusters of 3 atoms on bare tetragonal W₂N(001), of the β-Mo₂N type, by the metal", "Clusters of 3 In atoms, by the substrate"], "slab": "The slab was cut from the bulk crystal, with 4 atomic layers. The lowest 2 are held at the bulk's places. Its cell has 96 atoms. This ordered crystal is a model of the cubic phase, whose N atoms are disordered. So a structure in which the slab's atoms have moved far can count some of that gain as binding.", "method": "Plane-wave PAW DFT, with a dipole correction, a 3×3 k-mesh and 0.15 eV of Gaussian smearing, from which the energies are extrapolated to none. PBEsol (cutoff 510 eV) chose the structures. r²SCAN+rVV10 (510 eV) and RPBE (510 eV) relaxed those again wherever they give a value, with no wider search. All are on r²SCAN+rVV10's lattice. In the DFT code each final energy had a search for lower electronic states with collinear spins, which doesn't try every magnetic order. There is no spin–orbit, zero-point or thermal term, and no vibrations were calculated. The free atom is in each method's lowest state, which needn't be the real atom's.", "search": "The learned potentials PET-MAD-S v1.6.0 and PET-OMat-S v1.0.0 (with D3) and a third one relaxed 370 random, grown and altered starts, and any that split or came within 4.3 Å of its periodic image was dropped. PBEsol at 450 eV on a 2×2 k-mesh shifted off Γ began to relax 12 of their low structures, and went on with 5, of which 3 had the full settings. A potential also chose some of the relaxations' steps, but every structure here ends on DFT's own forces (at most 0.06 eV/Å, or 0.08 in the other relaxed methods).", "definitions": "A cluster is heaped if an atom sits on top of others, or stands over 1.2 Å above one and clearly further from the slab, so an upright one counts. Any other is called flat, and can be tilted, puckered or even three-dimensional. Either may be a saddle. One under which a bond of the slab has parted counts apart, as reacted. Reactions, alloying and defects weren't searched for. But for their difference, the energies are of the lower of flat and heaped, and a positive binding is a gain.", "known_errors": "This method missed our own marks against measurements. In r²SCAN+rVV10, dimers' binding on metals had a median error of 47% (0.09 eV; always guessing the measured median gives 34%), too strong in 6 of 14, with the right sign in 10 of 11 changes over 0.1 eV. Lone atoms' binding, nearly all on metals, had a median error of 26% (0.53 eV; always guessing the measured median gives 15%), too strong in 21 of 26, with the right sign in 48 of 62 changes over 0.1 eV. Whether the flat cluster of six is the lower gave the observed wetting in 50 of 59 pairs, and wrongly said 'wets' in 9 and 'does not wet' in 0, while guessing that metals alone are wetted gets 50. No nitride, silica or passivated face was among these. A search of twice the effort from another seed, on 25 random pairs of this sort, ended over 0.1 eV lower for 8 of 129 structures and as much higher for 1 (by at most 1.2 eV, or 11% of that one's binding against free atoms). It found 6 forms that the first hadn't, and missed 3. With a denser mesh (and a metal one layer thicker) or a wider sheet, the binding per atom of 12 clusters of four against free atoms moved by at most 0.09 eV (2%). Heaped less flat moved by at most 0.11 eV (10% of its mean size), but for one case whose new search missed the lowest heap, by 2.0 eV.", "doubts": ["Some of these results are doubtful; see the notes after them."], "energies_eV": {"heaped less flat, for the whole cluster (positive if flat is lower)": {"PBEsol": 0.74, "r²SCAN+rVV10": 0.89, "RPBE": 0.43}, "binding per atom, against lone adatoms": {"PBEsol": -0.03, "r²SCAN+rVV10": 0.01, "RPBE": -0.01}, "binding of the last atom, against a lone adatom": {"PBEsol": 0.23, "r²SCAN+rVV10": 0.26, "RPBE": 0.19}, "binding per atom, against free atoms": {"PBEsol": 3.47, "r²SCAN+rVV10": 3.52, "RPBE": 2.5}}, "agreement_on_the_sign": {"heaped less flat, for the whole cluster (positive if flat is lower)": "all 3 methods agree", "binding per atom, against lone adatoms": "too close to tell, as a value is within 0.04 eV of zero"}, "structures_in_PBEsol": {"surface_cell_ang": [[12.1, 0.0], [0.0, 12.1]], "flat": {"shape": "planar", "raised_atoms": 0, "distances_between_neighbours_ang": [3.21, 3.22], "each_atom's_nearest_in_the_slab_ang": ["W 2.84, W 2.89, W 2.91, W 2.96", "N 2.38", "W 2.84, W 2.89, W 2.91, W 2.96"], "heights_over_the_clean_slab's_highest_atom_but_H_ang": [1.68, 2.02, 1.68], "largest_move_of_a_slab_atom_but_H_ang": 0.34, "bader_charge_e": 0.09, "atoms'_Hirshfeld_moments_muB": [0.0, 0.0, 0.0], "moment_of_the_cell_muB": 0.0, "work_function_eV": 4.08, "binding_within_the_cluster_lifted_off_and_frozen_eV": 3.11, "binding_of_that_frozen_cluster_to_the_slab_eV": 7.31, "distance_to_its_periodic_image_ang": 8.9, "atoms_from_its_middle_ang": ["In 0.88 2.04 -0.11", "In 1.15 -1.15 0.23", "In -2.04 -0.88 -0.11"], "nearest_slab_atoms_ang": ["N 0.95 -0.95 -2.13", "W -0.53 3.58 -2.03", "W -3.58 0.53 -2.03", "W -0.66 -2.57 -2.01", "W 2.57 0.66 -2.01", "W -0.57 0.57 -2.16", "W 2.44 3.59 -2.09", "W -3.59 -2.44 -2.09", "W 2.44 -2.44 -2.15"]}, "heaped": {"shape": "planar", "raised_atoms": 1, "distances_between_neighbours_ang": [2.84, 2.84], "each_atom's_nearest_in_the_slab_ang": ["W 3.74", "W 2.83, W 2.92, W 2.94, W 2.94", "W 2.83, W 2.92, W 2.94, W 2.94"], "heights_over_the_clean_slab's_highest_atom_but_H_ang": [3.53, 1.72, 1.72], "largest_move_of_a_slab_atom_but_H_ang": 0.12, "bader_charge_e": -0.05, "atoms'_Hirshfeld_moments_muB": [0.0, 0.0, 0.0], "moment_of_the_cell_muB": 0.0, "work_function_eV": 4.17, "binding_within_the_cluster_lifted_off_and_frozen_eV": 3.29, "binding_of_that_frozen_cluster_to_the_slab_eV": 6.39, "distance_to_its_periodic_image_ang": 9.5, "atoms_from_its_middle_ang": ["In 0.00 0.00 1.20", "In 1.55 -1.55 -0.60", "In -1.55 1.55 -0.60"], "nearest_slab_atoms_ang": ["W -3.00 3.00 -2.54", "W 3.00 -3.00 -2.54", "W 0.00 0.00 -2.54", "W -3.01 0.02 -2.64", "W 0.02 -3.01 -2.65", "W -0.02 3.01 -2.65", "W 3.01 -0.02 -2.65"]}}, "lone_adatom": {"binding_against_the_free_atom_eV": {"PBEsol": 3.51, "r²SCAN+rVV10": 3.51, "RPBE": 2.5}, "in_PBEsol": {"each_atom's_nearest_in_the_slab_ang": ["W 2.86, W 2.86, W 2.90, W 2.90"], "heights_over_the_clean_slab's_highest_atom_but_H_ang": [1.65], "largest_move_of_a_slab_atom_but_H_ang": 0.08, "bader_charge_e": -0.03, "atoms'_Hirshfeld_moments_muB": [0.0], "moment_of_the_cell_muB": 0.0, "work_function_eV": 4.13}}, "free_atom's_unpaired_electrons": {"PBEsol": 1.0, "r²SCAN+rVV10": 1.0, "RPBE": 1.0}, "clean_slab_in_PBEsol": {"work_function_eV": 4.0}, "other_runs": "Those of the lone adatom, the clean slab and the other references are in this pair's record of two atoms, and each smaller cluster's in its own.", "notes_on_the_results": {"doubts": ["The program questioned the state or energy of the flat cluster in r²SCAN+rVV10 (unconfirmed_state).", "The clean slab is magnetic in r²SCAN+rVV10, which may be an artefact, and the energies there include whatever of that magnetism the metal quenches."]}, "run_times": ["relaxations with a learned potential, and not DFT, 3 runs (99 atoms): 1 to 12 s each on one shared H100.", "search for a cluster's structures on the learned potential PET-MAD-S v1.6.0 (99 atoms): 425 s on 8 vCPUs (AMD EPYC).", "search for a cluster's structures on the learned potential PET-OMat-S v1.0.0 (99 atoms): 471 s on 8 vCPUs (AMD EPYC).", "PBEsol points of a first look at a cluster, in the DFT code, 4 runs (99 atoms): 77 to 101 s each on 8 vCPUs (AMD EPYC, Intel Xeon).", "PBEsol points of a first look at a cluster (first steps chosen on PET-MAD-S v1.6.0, corrected to them), in the DFT code, 2 runs (99 atoms): 98 to 135 s each on 8 vCPUs (Intel Xeon).", "PBEsol points of a first look at a cluster (first steps chosen on PET-OMat-S v1.0.0, corrected to them), in the DFT code, 6 runs (99 atoms): 83 to 142 s each on 8 vCPUs (AMD EPYC, AMD EPYC 9755, Intel Xeon).", "PBEsol points that relax a cluster (first steps chosen on PET-MAD-S v1.6.0, corrected to them), in the DFT code, 2 runs (99 atoms): 113 to 404 s each on 8 vCPUs (AMD EPYC, Intel Xeon).", "PBEsol points that relax a cluster (first steps chosen on PET-OMat-S v1.0.0, corrected to them), in the DFT code (99 atoms): 237 s on 8 vCPUs (AMD EPYC).", "PBEsol points that relax a cluster, with the search for lower states (first steps chosen on PET-MAD-S v1.6.0, corrected to them), in the DFT code (99 atoms): 488 s on 32 vCPUs (AMD EPYC 9755).", "PBEsol points that relax a cluster, with the search for lower states (first steps chosen on PET-OMat-S v1.0.0, corrected to them), in the DFT code, 2 runs (99 atoms): 490 to 758 s each on 32 vCPUs (AMD EPYC).", "r²SCAN+rVV10 points that relax a cluster, with the search for lower states (first steps chosen on PET-MAD-S v1.6.0, corrected to them), in the DFT code (99 atoms): 6,234 s on 32 vCPUs (Intel Xeon).", "RPBE points that relax a cluster, with the search for lower states (first steps chosen on PET-MAD-S v1.6.0, corrected to them), in the DFT code (99 atoms): 719 s on 32 vCPUs (AMD EPYC 9755).", "PBEsol single points of a cluster lifted off its slab, with the search for lower states, in the DFT code, 2 runs (3 atoms): 28 to 88 s each on 8 vCPUs (AMD EPYC 9755, Intel Xeon).", "r²SCAN+rVV10 points that relax a cluster, with the search for lower states (first steps chosen on PET-OMat-S v1.0.0, corrected to them), in the DFT code (99 atoms): 2,124 s on 32 vCPUs (AMD EPYC 9755).", "RPBE points that relax a cluster, with the search for lower states (first steps chosen on PET-OMat-S v1.0.0, corrected to them), in the DFT code (99 atoms): 605 s on 32 vCPUs (AMD EPYC 9755)."]}